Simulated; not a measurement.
{"material": "amorphous Si₉₀Y₁₀ oxynitride with 8% N", "family": "silicate, aluminate and oxynitride glasses", "design": {"Al": 0, "Mg": 0, "Sr": 0, "La": 0, "Y": 10, "Sc": 0, "Ta": 0, "Ti": 0, "nitrogen": 8}, "nominal_atomic_percent": {"Si": 31.3, "Y": 3.48, "O": 60.0, "N": 5.22}, "method": "One small cell of this glass, which a learned potential quenched from the melt. r²SCAN in the DFT code relaxed the atoms without spin, in a cell whose volume the potential had set, and HSE06 was run on the result. A gap lies between a cell's highest filled and lowest empty levels at Γ, so tail and defect states count. The formation energy is from the elements' crystals and O₂ and N₂ molecules, with no correction. The quench is many orders of magnitude faster than any real melt's, and the glass has no hydrogen or pores, so a deposited film may be denser or lighter. This composition may crystallise, unmix or lose nitrogen when it is really melted.", "check_against_measurements": "None of these values has been checked against measurements.", "atoms_in_the_cell": {"N": 4, "O": 47, "Si": 25, "Y": 2}, "shows_crystalline_order": false, "formation_energy_ev_per_atom": -2.817, "r2scan_gap_ev": 4.598, "hse06_gap_ev": 5.58, "relaxation": {"converged": true, "steps": 8, "energy_change_ev": -0.061, "largest_force_left_ev_per_angstrom": 0.051}, "structure_from_the_learned_potential": {"cubic_cell_side_angstrom": 10.382, "positions_angstrom": {"N": [[7.477, 4.728, 1.584], [2.156, 0.212, 0.772], [5.442, 6.932, 2.692], [3.588, 5.589, 4.576]], "O": [[4.793, 4.713, 2.087], [4.486, 1.636, 7.695], [6.801, 2.003, 8.935], [7.555, 8.582, 9.81], [9.503, 7.989, 8.175], [1.676, 5.534, 6.468], [8.279, 5.577, 3.998], [1.019, 6.947, 4.37], [8.664, 0.153, 8.381], [4.692, 3.555, 9.507], [6.208, 5.475, 5.536], [7.566, 2.978, 3.992], [0.15, 2.242, 0.456], [4.239, 5.281, 7.183], [9.328, 2.763, 8.522], [3.643, 9.36, 9.283], [4.597, 3.246, 5.613], [4.415, 8.99, 4.032], [0.778, 8.874, 2.398], [2.838, 7.122, 8.256], [10.089, 9.406, 10.365], [7.338, 7.913, 5.153], [7.921, 0.342, 4.648], [3.18, 5.549, 0.106], [7.618, 6.222, 8.697], [10.069, 5.302, 8.495], [9.537, 8.809, 4.252], [2.639, 2.918, 0.577], [6.913, 9.145, 2.946], [4.732, 1.067, 10.297], [5.93, 6.501, 0.164], [5.477, 7.799, 8.308], [9.914, 2.276, 4.843], [8.751, 6.083, 6.396], [4.632, 9.341, 1.444], [7.925, 2.035, 6.537], [3.758, 8.886, 6.607], [2.264, 4.326, 8.608], [9.626, 3.709, 2.651], [1.852, 9.351, 4.775], [1.113, 4.263, 4.404], [1.362, 2.087, 2.771], [3.746, 0.78, 5.321], [2.177, 2.495, 6.595], [1.842, 7.853, 0.33], [2.637, 6.405, 2.385], [0.611, 5.493, 0.845]], "Si": [[6.076, 5.676, 1.56], [3.216, 4.032, 9.973], [5.188, 2.05, 9.092], [8.282, 1.876, 4.971], [2.768, 5.631, 7.701], [9.06, 6.417, 7.961], [7.589, 6.297, 5.274], [8.973, 9.158, 9.205], [1.535, 1.831, 1.114], [3.946, 8.318, 8.109], [8.181, 1.703, 8.128], [8.105, 4.258, 3.061], [1.091, 9.203, 0.847], [3.8, 10.178, 0.299], [3.43, 9.592, 5.176], [0.378, 3.04, 3.618], [6.613, 7.31, 9.352], [3.689, 2.058, 6.323], [4.712, 4.863, 5.689], [1.875, 5.657, 4.814], [7.945, 9.142, 4.231], [1.961, 6.325, 0.888], [0.721, 8.497, 3.955], [4.079, 5.922, 2.961], [5.356, 8.634, 2.739]], "Y": [[9.512, 4.124, 0.144], [0.451, 3.597, 7.123]]}}, "structure_relaxed_by_dft": {"cubic_cell_side_angstrom": 10.382, "positions_angstrom": {"N": [[7.475, 4.735, 1.6], [2.159, 0.218, 0.764], [5.437, 6.934, 2.707], [3.569, 5.558, 4.549]], "O": [[4.779, 4.721, 2.086], [4.481, 1.636, 7.703], [6.802, 2.017, 8.936], [7.541, 8.571, 9.834], [9.484, 7.979, 8.206], [1.676, 5.549, 6.461], [8.278, 5.564, 4.013], [0.999, 6.92, 4.345], [8.633, 0.147, 8.41], [4.696, 3.564, 9.496], [6.185, 5.486, 5.497], [7.561, 2.973, 4.012], [0.128, 2.232, 0.47], [4.236, 5.302, 7.153], [9.332, 2.747, 8.512], [3.684, 9.37, 9.282], [4.616, 3.244, 5.617], [4.44, 9.032, 4.028], [0.804, 8.875, 2.39], [2.84, 7.143, 8.238], [10.073, 9.42, 0.0], [7.341, 7.911, 5.132], [7.927, 0.321, 4.649], [3.21, 5.574, 0.11], [7.637, 6.198, 8.765], [10.06, 5.291, 8.485], [9.551, 8.802, 4.242], [2.619, 2.93, 0.546], [6.946, 9.143, 2.917], [4.728, 1.088, 10.308], [5.904, 6.503, 0.192], [5.493, 7.769, 8.309], [9.914, 2.251, 4.834], [8.701, 6.079, 6.423], [4.654, 9.331, 1.432], [7.929, 2.007, 6.537], [3.799, 8.897, 6.606], [2.279, 4.367, 8.609], [9.616, 3.697, 2.653], [1.878, 9.31, 4.774], [1.08, 4.248, 4.432], [1.374, 2.114, 2.76], [3.714, 0.792, 5.327], [2.19, 2.513, 6.612], [1.812, 7.855, 0.305], [2.637, 6.449, 2.366], [0.635, 5.477, 0.833]], "Si": [[6.073, 5.676, 1.584], [3.229, 4.052, 9.974], [5.187, 2.057, 9.095], [8.277, 1.86, 4.969], [2.769, 5.651, 7.686], [9.043, 6.416, 7.977], [7.578, 6.299, 5.265], [8.953, 9.154, 9.227], [1.526, 1.842, 1.103], [3.974, 8.319, 8.107], [8.179, 1.693, 8.131], [8.104, 4.247, 3.069], [1.087, 9.207, 0.834], [3.818, 10.182, 0.304], [3.447, 9.595, 5.176], [0.367, 3.03, 3.614], [6.612, 7.294, 9.385], [3.701, 2.067, 6.328], [4.707, 4.859, 5.672], [1.863, 5.641, 4.807], [7.957, 9.132, 4.211], [1.968, 6.334, 0.871], [0.737, 8.486, 3.946], [4.064, 5.933, 2.947], [5.378, 8.64, 2.744]], "Y": [[9.497, 4.125, 0.156], [0.449, 3.59, 7.113]]}}, "run_times": ["a learned potential's quench at 7 K/ps in LAMMPS, 4 melts to a run, 4 runs (400 to 402 atoms): 3,418 to 4,530 s each on 4 vCPUs (AMD EPYC).", "a learned potential's quench of 6 small cells in LAMMPS (78 atoms): 182 s on 4 vCPUs (AMD EPYC).", "r²SCAN relaxation, 6 runs (78 to 83 atoms): 40 to 63 s each on 16 vCPUs (Intel Xeon).", "r²SCAN single point, 6 runs (78 to 83 atoms): 9 to 16 s each on 16 vCPUs (Intel Xeon).", "HSE06 single point, 6 runs (78 to 83 atoms): 21 to 36 s each on 16 vCPUs (Intel Xeon)."]}